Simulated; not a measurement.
{"series": "Core-level shifts of the host's atoms around a guest on a site of B next to a vacancy of B in bulk hexagonal BN", "what_changes": "the guest and the charge, and with them at times the shape or the kind of site", "about": "These values are gathered from the members' own records, and the series may have further members that aren't given here. A pair of members is compared in the methods that have both. The methods disagree on it if two put it in opposite orders, each by more than any stated margin, and it's otherwise too close to tell if one is within that margin. Signs are counted likewise. A percentage is null where the mean size is within the margin. Agreement between methods doesn't show that they're right.", "quantities": [{"quantity": "the N 1s shift of any N that is bonded to H, or else of the defect's own N, or else of the one whose bonds it changes most, or if our count of bonds finds none, of the one within 5.5 Å that has the largest initial-state shift, against its own site in the perfect crystal (or, if it's on none, the mean of the sites), in eV", "methods_and_checks": ["Each is a ΔSCF shift in VASP, with a whole core hole, on r²SCAN's structure in a cell of 168 sites, and is positive for a higher binding energy. A small v is a vacancy. This method missed its lab check: r²SCAN's shifts of hosts' atoms were a mean 56% off those measured for the same bonds at surfaces, at interfaces and in films, mostly too large at charged defects and too small at neutral ones, and its shifts of guests were 89% off. That of Si–H in silicon had the wrong sign, and no metal's line was checked."], "members": [{"member": "C_B–v_B(-2)", "note": "The N is on or near a site of its own, 1.3 Å from the nearest part of the defect, and has 1 C at 1.28 Å and 1 B at 1.41 Å.", "r²SCAN": -2.89, "HSE06": -2.93, "PBEsol": -2.86}, {"member": "Mg_B–v_B(-2)", "note": "The N is on or near a site of its own, 1.0 Å from the nearest part of the defect, and has 1 B at 1.46 Å, 1 N at 1.52 Å and 1 Mg at 1.95 Å.", "r²SCAN": -2.04, "HSE06": -2.03, "PBEsol": -1.95}, {"member": "Si_B–v_B(-2)", "note": "The N is part of the defect itself, on no site of N's own or sharing one, and has 2 B at 1.42 to 1.59 Å and 1 Si at 1.64 Å.", "r²SCAN": -2.74, "HSE06": -2.75, "PBEsol": -2.63}, {"member": "Si_B–v_B(0)", "note": "The N is part of the defect itself, on no site of N's own or sharing one, and has 2 N at 1.40 to 1.46 Å and 1 Si at 1.85 Å.", "r²SCAN": 1.87, "HSE06": 1.84, "PBEsol": 1.9}], "agreement": {"margin": 0.1, "all methods": {"on_each_member's_sign": {"agree": 4, "disagree": 0}, "on_each_pair's_order": {"agree": 6, "disagree": 0}}, "HSE06 against r²SCAN": {"on_each_member's_sign": {"agree": 4, "disagree": 0}, "on_each_pair's_order": {"agree": 6, "disagree": 0}, "mean_difference": -0.0175, "mean_absolute_difference_as_percent_of_the_mean_size": 0.9, "mean_absolute_difference_in_changes_between_members_as_percent_of_their_mean_size": 1.1}, "PBEsol against r²SCAN": {"on_each_member's_sign": {"agree": 4, "disagree": 0}, "on_each_pair's_order": {"agree": 6, "disagree": 0}, "mean_difference": 0.065, "mean_absolute_difference_as_percent_of_the_mean_size": 2.7, "mean_absolute_difference_in_changes_between_members_as_percent_of_their_mean_size": 2.0}}}, {"quantity": "the B 1s shift of the defect's own B, or else of the one whose bonds it changes most, or if our count of bonds finds none, of the one within 5.5 Å that has the largest initial-state shift, against its own site in the perfect crystal (or, if it's on none, the mean of the sites), in eV", "methods_and_checks": ["Each is a ΔSCF shift in VASP, with a whole core hole, on r²SCAN's structure in a cell of 168 sites, and is positive for a higher binding energy. A small v is a vacancy. This method missed its lab check: r²SCAN's shifts of hosts' atoms were a mean 56% off those measured for the same bonds at surfaces, at interfaces and in films, mostly too large at charged defects and too small at neutral ones, and its shifts of guests were 89% off. That of Si–H in silicon had the wrong sign, and no metal's line was checked. In our test on one pair of gas molecules, the frozen core of this PAW file for B made the B 1s shift 7% larger than all-electron ΔSCF's in PySCF."], "members": [{"member": "C_B–v_B(-2)", "note": "The B is on or near a site of its own, 1.6 Å from the nearest part of the defect, and has 4 N at 1.54 to 1.62 Å.", "r²SCAN": -1.81, "HSE06": -1.85, "PBEsol": -1.67}, {"member": "Mg_B–v_B(-2)", "note": "The B is on or near a site of its own, 1.6 Å from the nearest part of the defect, and has 4 N at 1.54 to 1.63 Å.", "r²SCAN": -1.61, "HSE06": -1.65, "PBEsol": -1.48}, {"member": "Si_B–v_B(-2)", "note": "The B is on or near a site of its own, 2.9 Å from the nearest part of the defect, and has 4 N at 1.54 to 1.63 Å.", "r²SCAN": -1.6, "HSE06": -1.65, "PBEsol": -1.47}, {"member": "Si_B–v_B(0)", "note": "The B is on or near a site of its own, 2.0 Å from the nearest part of the defect, and has 2 N at 1.41 to 1.44 Å and 1 Si at 2.00 Å.", "r²SCAN": -1.37, "HSE06": -1.26, "PBEsol": -1.24}], "agreement": {"margin": 0.1, "all methods": {"on_each_member's_sign": {"agree": 4, "disagree": 0}, "on_each_pair's_order": {"agree": 5, "disagree": 0, "too_close_to_tell": 1}}, "HSE06 against r²SCAN": {"on_each_member's_sign": {"agree": 4, "disagree": 0}, "on_each_pair's_order": {"agree": 5, "disagree": 0, "too_close_to_tell": 1}, "mean_difference": -0.005, "mean_absolute_difference_as_percent_of_the_mean_size": 3.8, "mean_absolute_difference_in_changes_between_members_as_percent_of_their_mean_size": 36.1}, "PBEsol against r²SCAN": {"on_each_member's_sign": {"agree": 4, "disagree": 0}, "on_each_pair's_order": {"agree": 5, "disagree": 0, "too_close_to_tell": 1}, "mean_difference": 0.133, "mean_absolute_difference_as_percent_of_the_mean_size": 8.3, "mean_absolute_difference_in_changes_between_members_as_percent_of_their_mean_size": 2.3}}}]}